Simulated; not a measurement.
{"series": "A film of polar (Pca2₁) Hf₀.₅Zr₀.₅O₂ (001), 8 cation planes thick, at the polar bulk's lattice, between two like electrodes, polarised upwards, with one O vacancy between cation planes 1 and 2, on a site that is fourfold in the bulk", "what_changes": "both electrodes", "about": "These values are gathered from the members' own records, and the series may have further members that aren't given here. A pair of members is compared in the methods that have both. The methods disagree on it if two put it in opposite orders, each by more than any stated margin, and it's otherwise too close to tell if one is within that margin. Signs are counted likewise. A percentage is null where the mean size is within the margin. Agreement between methods doesn't show that they're right.", "quantities": [{"quantity": "the energy to make the defect, in eV, against half of O₂", "methods_and_checks": ["Each is a shorted, periodic stack at 0 K, relaxed in r²SCAN+rVV10 in VASP from one domain, with interfaces that the learned potential PET-MAD proposed. The other methods are single points on that structure. The electrodes are strained onto the film, by amounts and in cells that can differ between members. An alloy is one ordered arrangement. A stack with an electrode of pure Fe, Co or Ni has collinear spin, and any other has no spin, even if it's magnetic. A defect can trade electrons with the electrodes, and a charged one is then a sheet of charge, which can cost more than a dilute one would. These energies have no measured values to be checked against. Faces of nearly the same energy can have very different barriers, and the search can miss a lower one. Between HfO₂, Hf₀.₅Zr₀.₅O₂ and ZrO₂ on one electrode, beyond the usual shift between those films, 30% of the barriers differed by over 0.25 eV (14% of their mean), and the worst by 2.5 eV, which can reverse the change on switching. So such a difference may come from the face that was found, and not from the film or electrode."], "members": [{"member": "Mo(110)", "note": "There is one in 79 Å², and the emptied site is 1.3 Å above the bottom cation plane. Its cell has 79 Å², with an electrode strained by up to 3%. It has doubts on large moves of the atoms near its defect.", "r²SCAN+rVV10": 6.02, "PBEsol": 5.55, "LDA": 6.01, "RPBE": 4.99}, {"member": "Ti-ended TiN(111)", "note": "There is one in 79 Å², and the emptied site is 1.3 Å above the bottom cation plane. Its cell has 79 Å², with an electrode strained by up to 1%.", "r²SCAN+rVV10": 6.37, "PBEsol": 5.88, "LDA": 6.37, "RPBE": 5.29}], "agreement": {"margin": 0.05, "all methods": {"on_each_member's_sign": {"agree": 2, "disagree": 0}, "on_each_pair's_order": {"agree": 1, "disagree": 0}}, "PBEsol against r²SCAN+rVV10": {"on_each_member's_sign": {"agree": 2, "disagree": 0}, "on_each_pair's_order": {"agree": 1, "disagree": 0}, "mean_difference": -0.48, "mean_absolute_difference_as_percent_of_the_mean_size": 7.7, "mean_absolute_difference_in_changes_between_members_as_percent_of_their_mean_size": 5.7}, "LDA against r²SCAN+rVV10": {"on_each_member's_sign": {"agree": 2, "disagree": 0}, "on_each_pair's_order": {"agree": 1, "disagree": 0}, "mean_difference": -0.005, "mean_absolute_difference_as_percent_of_the_mean_size": 0.1, "mean_absolute_difference_in_changes_between_members_as_percent_of_their_mean_size": 2.9}, "RPBE against r²SCAN+rVV10": {"on_each_member's_sign": {"agree": 2, "disagree": 0}, "on_each_pair's_order": {"agree": 1, "disagree": 0}, "mean_difference": -1.05, "mean_absolute_difference_as_percent_of_the_mean_size": 17.0, "mean_absolute_difference_in_changes_between_members_as_percent_of_their_mean_size": 14.3}}}]}